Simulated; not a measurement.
{"series": "Thermal ALD from Cu(acac)2 and AlI3 and then H2", "what_changes": "the film or its face", "about": "These values are gathered from the members' own records, and the series may have further members that aren't given here. A pair of members is compared in the methods that have both. The methods disagree on it if two put it in opposite orders, each by more than any stated margin, and it's otherwise too close to tell if one is within that margin. Signs are counted likewise. A percentage is null where the mean size is within the margin. Agreement between methods doesn't show that they're right.", "quantities": [{"quantity": "the lowest temperature at which the precursor by itself goes on depositing its metal, or a carbide, nitride, oxide or phosphide of it, in K", "methods_and_checks": ["Our own mean-field simulations of thermal ALD on one face of the film, every 25 °C from 50 to 650 °C, with rate constants from plane-wave DFT: rev-vdW-DF2's structures and vibrations, and each functional's single points. Doses are 10 Pa of the precursor for 2 s and 100 Pa of each co-reactant for 10 s. optB88-vdW is close kin to rev-vdW-DF2, and RPBE has no dispersion, which can give a molecule a false barrier to landing. The model has only the film's own surface and buries free carbon only where a quantity says so, so it can miss the decomposition that ends a real window. It assumes that by-products never return, so that an uphill cycle can run, that a dose of Si or B limits itself, and that just one layer of a compound film can react in a cycle, and mixes freely. It also assumes that H and a co-reactant's own species don't crowd the precursor's, though in DFT's layers they do. Many windows rest on that, so a note gives rev-vdW-DF2's value with shared crowding where it differs. Each cycle has its own list of steps, whose choice can change a carbon-bearing precursor's growth hundreds of times, and decide whether there is any. A full layer can jam, since a step's products need their whole size in it, which can give a false lack of growth. Growth can be very sensitive to those sizes: making one residue 7% smaller cut one cycle's a hundredfold, and giving fragments that differ only in H their own sizes, in place of one, moved some onsets by over 200 K, in several functionals alike. Growth counts as the film's where it's near its composition, the precursor doesn't go on depositing with its residues, and no one foreign solid stays favoured, with over one atom a nm² of its foreign elements on the face, through all the doses (in unlimited growth, the precursor's) of the last cycle, or of most of the last ones where they swing. One usually is after some dose, so a real film may be impure. Growth doesn't count as self-limited where a longer dose of the precursor, or of a co-reactant with Al or Zn, was found to raise the deposit steeply, to several layers. All four functionals put every checked deposition from a halide, a carbonyl or RuO4 too far uphill, by about half of its enthalpy's mean size, so a lack of growth, or etching, may be false even where they agree. This model missed our pass mark against published processes (70% of each outcome right, and temperatures within 50 K, better than guessing their median and 75% in order). So did an earlier version, whose cases guided its changes. It ran at its own doses, on flat faces, and is fitted to no case, but wasn't built blind to any. Growth counted, self-limited or not, at any temperature that the paper tried, unless one foreign solid stayed favoured. The figures are rev-vdW-DF2's. Its new cases are too few for a pass. Of 6 processes that grew the metal, it grew it in 3, but all of those are just old cases with one more dose. In 6 that grew an oxide or a nitride, it grew no metal, but nothing else either. For 7 precursors, its temperatures of decomposition were a mean 219 K from the published ones (42% of the absolute temperature; +162 K with its sign), or 120 K (23%; +40 K) if their carbon can become graphite, against 85 K for guessing their median. Many of the published ones are only upper bounds, and one is disputed. On the old cases, which are no test of the changes, it grew the metal in 19 of the 24 that did (RPBE in 4, and rev-vdW-DF2 in 2 if every adsorbate crowds every other), and wrongly in 3 of the 11 that didn't. It was off by 78 K (16%; +58 K) in 18 lowest reported temperatures of growth, against 47 K for guessing, and by 267 K (50%; +255 K) in 8 of decomposition, or 126 K (24%; +37 K) with graphite, against 86 K. Temperatures outside 50 to 650 °C count as those ends, and without graphite 9 of the 15 precursors didn't decompose below 650 °C. Most of the processes that grew the metal burn the ligands of Ru, Rh or Ir, and none confirms the model's growth from a chloride, or of a silicide or an aluminide. The model also missed our pass mark on published processes for Co, Cu, Ni, Pt, W and four nitrides, with no silicide or aluminide among them. They were listed beforehand, but the model was then changed after runs on closely related cycles, and a few weren't calculated. In rev-vdW-DF2 it grew the metal in 13 of 15 that did (7 if every adsorbate crowds every other, and 4 in RPBE), though two of those were only a Cu precursor's own decomposition. The count stayed at 13 until more of nitrogen's steps were added, which made it 14, but that came after these results had been seen, so the gain is no test. It grew the metal in just 2 of 12 more that had been set aside as poorer tests. It grew a conducting nitride in 2 of 10 that did, and only from 450 °C. Of 28 that gave an oxide, another nitride or nothing, it wrongly grew the conductor in 11 (4 with that crowding), and nothing in 14. With O₂ or O₃ as the only co-reactant, all 12 processes of Co, Cu, Ni and W really gave oxides, but it gave the metal in 7. It was off by a mean 122 K (23% of the absolute temperature; +89 K with its sign) in 11 lowest reported temperatures of growth, most of all on the nitrides, against 79 K for guessing their median. In 11 temperatures of decomposition, many only bounds and none on Cu or Ni, it was off by 264 K (51%; +264 K), or 135 K (26%; +84 K) with graphite, against 66 K. Those figures count as 650 °C the 2 that didn't grow below that, and the 7 that didn't decompose (1 with graphite)."], "members": [{"member": "η₂-CuAl(001)", "note": "No temperature can be given in rev-vdW-DF2, r²SCAN+rVV10 and optB88-vdW. Any metal from the precursor by itself grows at this compound face's rates, though it would soon cover the face, so such growth may be false. As the precursor lands, a ligand already lets go of much of its hold on the metal, so its binding includes that, and its first barriers aren't those of the whole molecule. Whether a search finds such a form is partly chance, and can make similar precursors' binding differ by over 2 eV. The precursor's carbon has no sink in the model's main runs, so any that stays shuts the face, and limits the growth by assumption. A lack of deposition by the precursor alone, or a window's upper end, is therefore no sign that it's stable. In the other limit, if its carbon can also become graphite with no barrier, which may be too easy, the precursor alone still stops up to 650 °C in rev-vdW-DF2. Other residues, or fragments that don't reach bare C, can still shut the face, so that is no sign of stability either. Near or below the simulated amounts of O*, DFT's layers rebuild the face or react, so their saturation is unsure, and a real face may go on reacting.", "RPBE": 923.0}, {"member": "θ-CuAl₂(001)", "note": "No temperature can be given in rev-vdW-DF2, r²SCAN+rVV10, optB88-vdW and RPBE. As the precursor lands, a ligand already lets go of much of its hold on the metal, so its binding includes that, and its first barriers aren't those of the whole molecule. Whether a search finds such a form is partly chance, and can make similar precursors' binding differ by over 2 eV. The precursor's carbon has no sink in the model's main runs, so any that stays shuts the face, and limits the growth by assumption. A lack of deposition by the precursor alone, or a window's upper end, is therefore no sign that it's stable. In the other limit, if its carbon can also become graphite with no barrier, which may be too easy, the precursor alone still stops up to 650 °C in rev-vdW-DF2. Other residues, or fragments that don't reach bare C, can still shut the face, so that is no sign of stability either. Near or below the simulated amounts of Cu* and O*, DFT's layers rebuild the face or react, so their saturation is unsure, and a real face may go on reacting."}, {"member": "θ-CuAl₂(101)", "note": "No temperature can be given in r²SCAN+rVV10. With shared crowding, none. Any metal from the precursor by itself grows at this compound face's rates, though it would soon cover the face, so such growth may be false. As the precursor lands, a ligand already lets go of much of its hold on the metal, so its binding includes that, and its first barriers aren't those of the whole molecule. Whether a search finds such a form is partly chance, and can make similar precursors' binding differ by over 2 eV. The precursor's carbon has no sink in the model's main runs, so any that stays shuts the face, and limits the growth by assumption. A lack of deposition by the precursor alone, or a window's upper end, is therefore no sign that it's stable. In the other limit, if its carbon can also become graphite with no barrier, which may be too easy, the precursor alone still stops up to 650 °C in rev-vdW-DF2. Other residues, or fragments that don't reach bare C, can still shut the face, so that is no sign of stability either. Near or below the simulated amounts of Cu* and O*, DFT's layers rebuild the face or react, so their saturation is unsure, and a real face may go on reacting.", "rev-vdW-DF2": 873.0, "optB88-vdW": 898.0, "RPBE": 873.0}]}, {"quantity": "the lowest temperature at which one dose of the precursor by itself leaves a C atom a nm² in broken ligands, in K", "methods_and_checks": ["Our own mean-field simulations of thermal ALD on one face of the film, every 25 °C from 50 to 650 °C, with rate constants from plane-wave DFT: rev-vdW-DF2's structures and vibrations, and each functional's single points. Doses are 10 Pa of the precursor for 2 s and 100 Pa of each co-reactant for 10 s. optB88-vdW is close kin to rev-vdW-DF2, and RPBE has no dispersion, which can give a molecule a false barrier to landing. The model has only the film's own surface and buries free carbon only where a quantity says so, so it can miss the decomposition that ends a real window. It assumes that by-products never return, so that an uphill cycle can run, that a dose of Si or B limits itself, and that just one layer of a compound film can react in a cycle, and mixes freely. It also assumes that H and a co-reactant's own species don't crowd the precursor's, though in DFT's layers they do. Many windows rest on that, so a note gives rev-vdW-DF2's value with shared crowding where it differs. Each cycle has its own list of steps, whose choice can change a carbon-bearing precursor's growth hundreds of times, and decide whether there is any. A full layer can jam, since a step's products need their whole size in it, which can give a false lack of growth. Growth can be very sensitive to those sizes: making one residue 7% smaller cut one cycle's a hundredfold, and giving fragments that differ only in H their own sizes, in place of one, moved some onsets by over 200 K, in several functionals alike. Growth counts as the film's where it's near its composition, the precursor doesn't go on depositing with its residues, and no one foreign solid stays favoured, with over one atom a nm² of its foreign elements on the face, through all the doses (in unlimited growth, the precursor's) of the last cycle, or of most of the last ones where they swing. One usually is after some dose, so a real film may be impure. Growth doesn't count as self-limited where a longer dose of the precursor, or of a co-reactant with Al or Zn, was found to raise the deposit steeply, to several layers. All four functionals put every checked deposition from a halide, a carbonyl or RuO4 too far uphill, by about half of its enthalpy's mean size, so a lack of growth, or etching, may be false even where they agree. This model missed our pass mark against published processes (70% of each outcome right, and temperatures within 50 K, better than guessing their median and 75% in order). So did an earlier version, whose cases guided its changes. It ran at its own doses, on flat faces, and is fitted to no case, but wasn't built blind to any. Growth counted, self-limited or not, at any temperature that the paper tried, unless one foreign solid stayed favoured. The figures are rev-vdW-DF2's. Its new cases are too few for a pass. Of 6 processes that grew the metal, it grew it in 3, but all of those are just old cases with one more dose. In 6 that grew an oxide or a nitride, it grew no metal, but nothing else either. For 7 precursors, its temperatures of decomposition were a mean 219 K from the published ones (42% of the absolute temperature; +162 K with its sign), or 120 K (23%; +40 K) if their carbon can become graphite, against 85 K for guessing their median. Many of the published ones are only upper bounds, and one is disputed. On the old cases, which are no test of the changes, it grew the metal in 19 of the 24 that did (RPBE in 4, and rev-vdW-DF2 in 2 if every adsorbate crowds every other), and wrongly in 3 of the 11 that didn't. It was off by 78 K (16%; +58 K) in 18 lowest reported temperatures of growth, against 47 K for guessing, and by 267 K (50%; +255 K) in 8 of decomposition, or 126 K (24%; +37 K) with graphite, against 86 K. Temperatures outside 50 to 650 °C count as those ends, and without graphite 9 of the 15 precursors didn't decompose below 650 °C. Most of the processes that grew the metal burn the ligands of Ru, Rh or Ir, and none confirms the model's growth from a chloride, or of a silicide or an aluminide. The model also missed our pass mark on published processes for Co, Cu, Ni, Pt, W and four nitrides, with no silicide or aluminide among them. They were listed beforehand, but the model was then changed after runs on closely related cycles, and a few weren't calculated. In rev-vdW-DF2 it grew the metal in 13 of 15 that did (7 if every adsorbate crowds every other, and 4 in RPBE), though two of those were only a Cu precursor's own decomposition. The count stayed at 13 until more of nitrogen's steps were added, which made it 14, but that came after these results had been seen, so the gain is no test. It grew the metal in just 2 of 12 more that had been set aside as poorer tests. It grew a conducting nitride in 2 of 10 that did, and only from 450 °C. Of 28 that gave an oxide, another nitride or nothing, it wrongly grew the conductor in 11 (4 with that crowding), and nothing in 14. With O₂ or O₃ as the only co-reactant, all 12 processes of Co, Cu, Ni and W really gave oxides, but it gave the metal in 7. It was off by a mean 122 K (23% of the absolute temperature; +89 K with its sign) in 11 lowest reported temperatures of growth, most of all on the nitrides, against 79 K for guessing their median. In 11 temperatures of decomposition, many only bounds and none on Cu or Ni, it was off by 264 K (51%; +264 K), or 135 K (26%; +84 K) with graphite, against 66 K. Those figures count as 650 °C the 2 that didn't grow below that, and the 7 that didn't decompose (1 with graphite)."], "members": [{"member": "η₂-CuAl(001)", "note": "Perhaps lower in rev-vdW-DF2, r²SCAN+rVV10, optB88-vdW and RPBE. Any metal from the precursor by itself grows at this compound face's rates, though it would soon cover the face, so such growth may be false. As the precursor lands, a ligand already lets go of much of its hold on the metal, so its binding includes that, and its first barriers aren't those of the whole molecule. Whether a search finds such a form is partly chance, and can make similar precursors' binding differ by over 2 eV. The precursor's carbon has no sink in the model's main runs, so any that stays shuts the face, and limits the growth by assumption. A lack of deposition by the precursor alone, or a window's upper end, is therefore no sign that it's stable. In the other limit, if its carbon can also become graphite with no barrier, which may be too easy, the precursor alone still stops up to 650 °C in rev-vdW-DF2. Other residues, or fragments that don't reach bare C, can still shut the face, so that is no sign of stability either. Near or below the simulated amounts of O*, DFT's layers rebuild the face or react, so their saturation is unsure, and a real face may go on reacting.", "rev-vdW-DF2": 323.0, "r²SCAN+rVV10": 323.0, "optB88-vdW": 323.0, "RPBE": 323.0}, {"member": "θ-CuAl₂(001)", "note": "Perhaps lower in rev-vdW-DF2, r²SCAN+rVV10, optB88-vdW and RPBE. As the precursor lands, a ligand already lets go of much of its hold on the metal, so its binding includes that, and its first barriers aren't those of the whole molecule. Whether a search finds such a form is partly chance, and can make similar precursors' binding differ by over 2 eV. The precursor's carbon has no sink in the model's main runs, so any that stays shuts the face, and limits the growth by assumption. A lack of deposition by the precursor alone, or a window's upper end, is therefore no sign that it's stable. In the other limit, if its carbon can also become graphite with no barrier, which may be too easy, the precursor alone still stops up to 650 °C in rev-vdW-DF2. Other residues, or fragments that don't reach bare C, can still shut the face, so that is no sign of stability either. Near or below the simulated amounts of Cu* and O*, DFT's layers rebuild the face or react, so their saturation is unsure, and a real face may go on reacting.", "rev-vdW-DF2": 323.0, "r²SCAN+rVV10": 323.0, "optB88-vdW": 323.0, "RPBE": 323.0}, {"member": "θ-CuAl₂(101)", "note": "Perhaps lower in rev-vdW-DF2, r²SCAN+rVV10 and optB88-vdW. Any metal from the precursor by itself grows at this compound face's rates, though it would soon cover the face, so such growth may be false. As the precursor lands, a ligand already lets go of much of its hold on the metal, so its binding includes that, and its first barriers aren't those of the whole molecule. Whether a search finds such a form is partly chance, and can make similar precursors' binding differ by over 2 eV. The precursor's carbon has no sink in the model's main runs, so any that stays shuts the face, and limits the growth by assumption. A lack of deposition by the precursor alone, or a window's upper end, is therefore no sign that it's stable. In the other limit, if its carbon can also become graphite with no barrier, which may be too easy, the precursor alone still stops up to 650 °C in rev-vdW-DF2. Other residues, or fragments that don't reach bare C, can still shut the face, so that is no sign of stability either. Near or below the simulated amounts of Cu* and O*, DFT's layers rebuild the face or react, so their saturation is unsure, and a real face may go on reacting.", "rev-vdW-DF2": 323.0, "r²SCAN+rVV10": 323.0, "optB88-vdW": 323.0, "RPBE": 373.0}], "agreement": {"margin": 25.0, "all methods but RPBE": {"on_each_member's_sign": {"agree": 3, "disagree": 0}, "on_each_pair's_order": {"agree": 0, "disagree": 0, "too_close_to_tell": 3}}, "all methods": {"on_each_member's_sign": {"agree": 3, "disagree": 0}, "on_each_pair's_order": {"agree": 0, "disagree": 0, "too_close_to_tell": 3}}, "r²SCAN+rVV10 against rev-vdW-DF2": {"on_each_member's_sign": {"agree": 3, "disagree": 0}, "on_each_pair's_order": {"agree": 0, "disagree": 0, "too_close_to_tell": 3}, "mean_difference": 0.0, "mean_absolute_difference_as_percent_of_the_mean_size": 0.0, "mean_absolute_difference_in_changes_between_members_as_percent_of_their_mean_size": null}, "optB88-vdW against rev-vdW-DF2": {"on_each_member's_sign": {"agree": 3, "disagree": 0}, "on_each_pair's_order": {"agree": 0, "disagree": 0, "too_close_to_tell": 3}, "mean_difference": 0.0, "mean_absolute_difference_as_percent_of_the_mean_size": 0.0, "mean_absolute_difference_in_changes_between_members_as_percent_of_their_mean_size": null}, "RPBE against rev-vdW-DF2": {"on_each_member's_sign": {"agree": 3, "disagree": 0}, "on_each_pair's_order": {"agree": 0, "disagree": 0, "too_close_to_tell": 3}, "mean_difference": 16.7, "mean_absolute_difference_as_percent_of_the_mean_size": 5.2, "mean_absolute_difference_in_changes_between_members_as_percent_of_their_mean_size": null}}}, {"quantity": "the width of the film's window of self-limited growth up to 400 °C, in K (25 for each temperature in it)", "methods_and_checks": ["Our own mean-field simulations of thermal ALD on one face of the film, every 25 °C from 50 to 650 °C, with rate constants from plane-wave DFT: rev-vdW-DF2's structures and vibrations, and each functional's single points. Doses are 10 Pa of the precursor for 2 s and 100 Pa of each co-reactant for 10 s. optB88-vdW is close kin to rev-vdW-DF2, and RPBE has no dispersion, which can give a molecule a false barrier to landing. The model has only the film's own surface and buries free carbon only where a quantity says so, so it can miss the decomposition that ends a real window. It assumes that by-products never return, so that an uphill cycle can run, that a dose of Si or B limits itself, and that just one layer of a compound film can react in a cycle, and mixes freely. It also assumes that H and a co-reactant's own species don't crowd the precursor's, though in DFT's layers they do. Many windows rest on that, so a note gives rev-vdW-DF2's value with shared crowding where it differs. Each cycle has its own list of steps, whose choice can change a carbon-bearing precursor's growth hundreds of times, and decide whether there is any. A full layer can jam, since a step's products need their whole size in it, which can give a false lack of growth. Growth can be very sensitive to those sizes: making one residue 7% smaller cut one cycle's a hundredfold, and giving fragments that differ only in H their own sizes, in place of one, moved some onsets by over 200 K, in several functionals alike. Growth counts as the film's where it's near its composition, the precursor doesn't go on depositing with its residues, and no one foreign solid stays favoured, with over one atom a nm² of its foreign elements on the face, through all the doses (in unlimited growth, the precursor's) of the last cycle, or of most of the last ones where they swing. One usually is after some dose, so a real film may be impure. Growth doesn't count as self-limited where a longer dose of the precursor, or of a co-reactant with Al or Zn, was found to raise the deposit steeply, to several layers. All four functionals put every checked deposition from a halide, a carbonyl or RuO4 too far uphill, by about half of its enthalpy's mean size, so a lack of growth, or etching, may be false even where they agree. This model missed our pass mark against published processes (70% of each outcome right, and temperatures within 50 K, better than guessing their median and 75% in order). So did an earlier version, whose cases guided its changes. It ran at its own doses, on flat faces, and is fitted to no case, but wasn't built blind to any. Growth counted, self-limited or not, at any temperature that the paper tried, unless one foreign solid stayed favoured. The figures are rev-vdW-DF2's. Its new cases are too few for a pass. Of 6 processes that grew the metal, it grew it in 3, but all of those are just old cases with one more dose. In 6 that grew an oxide or a nitride, it grew no metal, but nothing else either. For 7 precursors, its temperatures of decomposition were a mean 219 K from the published ones (42% of the absolute temperature; +162 K with its sign), or 120 K (23%; +40 K) if their carbon can become graphite, against 85 K for guessing their median. Many of the published ones are only upper bounds, and one is disputed. On the old cases, which are no test of the changes, it grew the metal in 19 of the 24 that did (RPBE in 4, and rev-vdW-DF2 in 2 if every adsorbate crowds every other), and wrongly in 3 of the 11 that didn't. It was off by 78 K (16%; +58 K) in 18 lowest reported temperatures of growth, against 47 K for guessing, and by 267 K (50%; +255 K) in 8 of decomposition, or 126 K (24%; +37 K) with graphite, against 86 K. Temperatures outside 50 to 650 °C count as those ends, and without graphite 9 of the 15 precursors didn't decompose below 650 °C. Most of the processes that grew the metal burn the ligands of Ru, Rh or Ir, and none confirms the model's growth from a chloride, or of a silicide or an aluminide. The model also missed our pass mark on published processes for Co, Cu, Ni, Pt, W and four nitrides, with no silicide or aluminide among them. They were listed beforehand, but the model was then changed after runs on closely related cycles, and a few weren't calculated. In rev-vdW-DF2 it grew the metal in 13 of 15 that did (7 if every adsorbate crowds every other, and 4 in RPBE), though two of those were only a Cu precursor's own decomposition. The count stayed at 13 until more of nitrogen's steps were added, which made it 14, but that came after these results had been seen, so the gain is no test. It grew the metal in just 2 of 12 more that had been set aside as poorer tests. It grew a conducting nitride in 2 of 10 that did, and only from 450 °C. Of 28 that gave an oxide, another nitride or nothing, it wrongly grew the conductor in 11 (4 with that crowding), and nothing in 14. With O₂ or O₃ as the only co-reactant, all 12 processes of Co, Cu, Ni and W really gave oxides, but it gave the metal in 7. It was off by a mean 122 K (23% of the absolute temperature; +89 K with its sign) in 11 lowest reported temperatures of growth, most of all on the nitrides, against 79 K for guessing their median. In 11 temperatures of decomposition, many only bounds and none on Cu or Ni, it was off by 264 K (51%; +264 K), or 135 K (26%; +84 K) with graphite, against 66 K. Those figures count as 650 °C the 2 that didn't grow below that, and the 7 that didn't decompose (1 with graphite)."], "members": [{"member": "η₂-CuAl(001)", "note": "Any metal from the precursor by itself grows at this compound face's rates, though it would soon cover the face, so such growth may be false. As the precursor lands, a ligand already lets go of much of its hold on the metal, so its binding includes that, and its first barriers aren't those of the whole molecule. Whether a search finds such a form is partly chance, and can make similar precursors' binding differ by over 2 eV. The precursor's carbon has no sink in the model's main runs, so any that stays shuts the face, and limits the growth by assumption. A lack of deposition by the precursor alone, or a window's upper end, is therefore no sign that it's stable. In the other limit, if its carbon can also become graphite with no barrier, which may be too easy, the precursor alone still stops up to 650 °C in rev-vdW-DF2. Other residues, or fragments that don't reach bare C, can still shut the face, so that is no sign of stability either. Up to 400 °C the film is etched as CuI in only some functionals (325 to 400 °C in RPBE), so that may be their error. At 325 °C that gas's vapour pressure is about 1e-6 Pa in rev-vdW-DF2, 1e-10 Pa in r²SCAN+rVV10, 1e-7 Pa in optB88-vdW and 1e1 Pa in RPBE. Near or below the simulated amounts of O*, DFT's layers rebuild the face or react, so their saturation is unsure, and a real face may go on reacting.", "rev-vdW-DF2": 0.0, "r²SCAN+rVV10": 0.0, "optB88-vdW": 0.0, "RPBE": 0.0}, {"member": "θ-CuAl₂(001)", "note": "As the precursor lands, a ligand already lets go of much of its hold on the metal, so its binding includes that, and its first barriers aren't those of the whole molecule. Whether a search finds such a form is partly chance, and can make similar precursors' binding differ by over 2 eV. The precursor's carbon has no sink in the model's main runs, so any that stays shuts the face, and limits the growth by assumption. A lack of deposition by the precursor alone, or a window's upper end, is therefore no sign that it's stable. In the other limit, if its carbon can also become graphite with no barrier, which may be too easy, the precursor alone still stops up to 650 °C in rev-vdW-DF2. Other residues, or fragments that don't reach bare C, can still shut the face, so that is no sign of stability either. Up to 400 °C the film is etched as CuI in only some functionals (350 to 400 °C in RPBE), so that may be their error. At 350 °C that gas's vapour pressure is about 1e-5 Pa in rev-vdW-DF2, 1e-9 Pa in r²SCAN+rVV10, 1e-6 Pa in optB88-vdW and 1e2 Pa in RPBE. Near or below the simulated amounts of Cu* and O*, DFT's layers rebuild the face or react, so their saturation is unsure, and a real face may go on reacting.", "rev-vdW-DF2": 0.0, "r²SCAN+rVV10": 0.0, "optB88-vdW": 0.0, "RPBE": 0.0}, {"member": "θ-CuAl₂(101)", "note": "Any metal from the precursor by itself grows at this compound face's rates, though it would soon cover the face, so such growth may be false. As the precursor lands, a ligand already lets go of much of its hold on the metal, so its binding includes that, and its first barriers aren't those of the whole molecule. Whether a search finds such a form is partly chance, and can make similar precursors' binding differ by over 2 eV. The precursor's carbon has no sink in the model's main runs, so any that stays shuts the face, and limits the growth by assumption. A lack of deposition by the precursor alone, or a window's upper end, is therefore no sign that it's stable. In the other limit, if its carbon can also become graphite with no barrier, which may be too easy, the precursor alone still stops up to 650 °C in rev-vdW-DF2. Other residues, or fragments that don't reach bare C, can still shut the face, so that is no sign of stability either. At 50 °C in RPBE the cycles don't settle, but swing, and their mean is given. Such swings need the model's uniform layer, and may not be real. Up to 400 °C the film is etched as CuI in only some functionals (350 to 400 °C in RPBE), so that may be their error. At 350 °C that gas's vapour pressure is about 1e-5 Pa in rev-vdW-DF2, 1e-9 Pa in r²SCAN+rVV10, 1e-6 Pa in optB88-vdW and 1e2 Pa in RPBE. Near or below the simulated amounts of Cu*, I* and O*, DFT's layers rebuild the face or react, so their saturation is unsure, and a real face may go on reacting.", "rev-vdW-DF2": 0.0, "r²SCAN+rVV10": 0.0, "optB88-vdW": 0.0, "RPBE": 0.0}], "agreement": {"margin": 25.0, "all methods but RPBE": {"on_each_member's_sign": {"agree": 0, "disagree": 0, "too_close_to_tell": 3}, "on_each_pair's_order": {"agree": 0, "disagree": 0, "too_close_to_tell": 3}}, "all methods": {"on_each_member's_sign": {"agree": 0, "disagree": 0, "too_close_to_tell": 3}, "on_each_pair's_order": {"agree": 0, "disagree": 0, "too_close_to_tell": 3}}, "r²SCAN+rVV10 against rev-vdW-DF2": {"on_each_member's_sign": {"agree": 0, "disagree": 0, "too_close_to_tell": 3}, "on_each_pair's_order": {"agree": 0, "disagree": 0, "too_close_to_tell": 3}, "mean_difference": 0.0, "mean_absolute_difference_as_percent_of_the_mean_size": null, "mean_absolute_difference_in_changes_between_members_as_percent_of_their_mean_size": null}, "optB88-vdW against rev-vdW-DF2": {"on_each_member's_sign": {"agree": 0, "disagree": 0, "too_close_to_tell": 3}, "on_each_pair's_order": {"agree": 0, "disagree": 0, "too_close_to_tell": 3}, "mean_difference": 0.0, "mean_absolute_difference_as_percent_of_the_mean_size": null, "mean_absolute_difference_in_changes_between_members_as_percent_of_their_mean_size": null}, "RPBE against rev-vdW-DF2": {"on_each_member's_sign": {"agree": 0, "disagree": 0, "too_close_to_tell": 3}, "on_each_pair's_order": {"agree": 0, "disagree": 0, "too_close_to_tell": 3}, "mean_difference": 0.0, "mean_absolute_difference_as_percent_of_the_mean_size": null, "mean_absolute_difference_in_changes_between_members_as_percent_of_their_mean_size": null}}}]}